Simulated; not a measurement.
{"formula": "LiGdP2S6", "space_group": "P-1", "property": "magnetic ordering temperature, exchange couplings and magnons", "method": {"name": "r²SCAN fit to collinear orders' energies, with a classical Monte Carlo", "program": "The DFT code and UppASD 6.0.2", "known_error": "Our tests had too few crystals with such spins to give its error."}, "notes": ["These values belong to the calculated collinear order, which may well not be the real one, and another order would have others.", "The couplings are from the energies of collinear orders, with the relaxed crystal held. 22 runs were made, in cells of up to 40 atoms. The k-meshes have 12 to 24 points.", "The model leaves out anisotropy, which can hold a collinear order against a small gain.", "The Curie–Weiss temperature is much rougher than an ordering temperature, and can have the wrong sign where couplings compete.", "A coupling's neighbours are the number of such pairs that an atom of its first site has, on average.", "With the same couplings, quantum spins S would have mean-field and Curie–Weiss temperatures (S + 1)/S times as large as these classical ones.", "The model leaves out the spins' dipolar energy, which matters where they order at a few kelvin.", "The remaining notes are on the crystal's structure and ground state.", "The gap in r²SCAN is typically 20 to 30% too narrow, by our tests.", "r²SCAN can choose the wrong magnetic order, or give one to a crystal that really has none."], "caution": "Some of these results are doubtful; see the notes after them.", "structure": {"cell": {"a": 6.877, "b": 7.153, "c": 9.159, "alpha": 88.75, "beta": 86.83, "gamma": 84.73}, "sites": [["Li", "2i", 0.0407, 0.1581, 0.1425], ["Gd", "2i", 0.4793, 0.624, 0.2558], ["P", "2i", 0.1433, 0.546, 0.5294], ["P", "2i", 0.4308, 0.8975, 0.9348], ["S", "2i", 0.1358, 0.5477, 0.752], ["S", "2i", 0.172, 0.7933, 0.4297], ["S", "2i", 0.2006, 0.8273, 0.069], ["S", "2i", 0.3433, 0.3368, 0.4557], ["S", "2i", 0.3589, 0.3251, 0.0634], ["S", "2i", 0.3603, 0.0173, 0.7443]], "relaxed_in": "r²SCAN", "starting_structure": "a guess, made by putting other elements into another crystal's structure, and relaxing or resizing it with learned potentials"}, "values": {"curie_temperature_K": null, "mean_field_temperature_K": null, "curie_weiss_temperature_K": 1.5, "model_keeps_the_order": false, "magnon_bandwidth_meV": null, "mean_spins_with_what_they_induce_μB": {"Gd": 7.0}, "chief_couplings": [{"pair": "Gd–Gd", "distance_Å": 4.79, "neighbours": 1, "J_meV": 0.32}, {"pair": "Gd–Gd", "distance_Å": 5.03, "neighbours": 1, "J_meV": 0.2}, {"pair": "Gd–Gd", "distance_Å": 7.07, "neighbours": 1, "J_meV": 0.02}, {"pair": "Gd–Gd", "distance_Å": 8.07, "neighbours": 1, "J_meV": -0.1}, {"pair": "Gd–Gd", "distance_Å": 9.16, "neighbours": 2, "J_meV": -0.02}]}, "ground_state": {"method": "r²SCAN", "program": "dft", "energy_above_hull_meV_per_atom": 0, "magnetic_order": "ferromagnetic", "kind_of_order_is_decided_in_this_method": false}, "notes_on_the_results": {"notes": ["They are fitted to E = −Σ J e·e over pairs of unit vectors, so a positive J favours parallel spins. There are 10 couplings, out to 9.2 Å, which take in those of longer bonds. Of the couplings, 5 are too small to tell from none, and taken as none. The fit has no separate term for 2 bonds within that reach, the shortest at 8.63 Å, so their couplings are either missing or taken in by others. The fit misses the energies by 0.02 meV per spin, where those energies span 0.66 meV per spin. One of the orders lies 0.12 meV per spin below the calculated order.", "All of one atom's couplings add up to: Gd +0.40 meV.", "Cooled in UppASD, the model ends in another collinear order, 0.10 meV per spin below this order. That gain is 34.5% of the cooled state's energy. In that state the Gd–Gd pairs at 8.07 Å that are parallel in this order have a mean cosine of −1.00.", "In a classical Monte Carlo (UppASD) the cooled state orders at 1.0 K, against 2.3 K in mean field. Since that state isn't the collinear order that was calculated, neither of its temperatures is given as a value.", "The remaining notes are on the crystal's structure and ground state.", "The magnetic order is undecided, since the lowest states are too close to rank with confidence."]}, "run_times": {"this_property": ["r²SCAN single point, 22 runs (spin-polarised): from 11 s to 34 s (both of those: 40 atoms, 12 k-points) on 16 vCPUs, summing to 7.2 min.", "UppASD, classical Heisenberg Monte Carlo temperature scan with the model's ground state (2 spins and 6 couplings per cell, supercells of some thousands of spins): 18 s on 16 vCPUs (Intel Xeon).", "Together these used 2.0 vCPU-hours."]}}